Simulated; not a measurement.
{"property": "how strain changes a point defect's energies", "host": "wurtzite GaN", "formula": "GaN", "defect": "B on a site of Ga paired with Be on a site of Ga", "symbol": "B_Ga–Be_Ga", "method": "Plane-wave PAW DFT, in a supercell of 300 sites with one k-point at Γ, Gaussian smearing of 0.01 eV and no symmetry, at 0 K and without vibrations, dispersion or spin–orbit coupling. Each charge starts from its own lowest site, structure and spin, which a search of many sites, rebonded shapes and random moves had found in r²SCAN and HSE06, without strain and with an older build. HSE06 relaxed the atoms to 0.005 eV/Å without strain, and to 0.01 at each strain of the series. DD-r²SCAN and r²SCAN each moved the atoms again, without strain. Each method has its own lattice and elastic constants, and its cutoff's middle is 510 eV in HSE06, 570 eV in DD-r²SCAN and 570 eV in r²SCAN. DD-r²SCAN is a dielectric-dependent global hybrid on r²SCAN, whose 18.4% of exact exchange is the inverse of r²SCAN's optical permittivity. G₀W₀ gives only the slope of the host's gap, on r²SCAN's orbitals and lattice and among 6×6×2 k-points, and warned that its gap or screening isn't converged. Each relaxed cell was searched for lower electronic states, with an open shell's net spin held. A strained one starts from the unstrained structure and magnetic order, so another form may come lower under strain. Dipoles come from the stress less the perfect supercell's, averaged over the defect's own symmetry. Charged formation energies have Kumagai and Oba's correction, with r²SCAN's static permittivity and its slope in the strain. Their dipoles take the band edge's own slope, in place of the program's estimated offset.", "known_error": "Against measurements, and as a share of their mean size, HSE06 missed the volumes of 12 dopants in Si, Ge, GaAs and diamond by 20% on average, the pressure shifts of 16 levels in Si, Ge, GaAs and InP by 19%, and the traceless dipoles of 6 defects in Si and diamond by 26%, with every clear sign right. Most of those levels' shifts are largely the band's own. No other host was checked, and so no oxide or nitride.", "definitions": "Strain and stress are positive in tension. The conventional cell's a lies along x and its b in the plane of x and y, and tensors are listed as xx, yy, zz, yz, xz and xy. The elastic dipole is minus the formation energy's slope in the strain, with the atoms' chemical potentials fixed. The relaxation volume is that energy's slope in the pressure, where 1 Å³ is 6.24 meV/GPa. It's the crystal's change of volume at a fixed number of sites. An atom's listed neighbours are only its nearest, and may leave out bonds that are over about a tenth longer. A charged defect's values depend on where its electrons go, and have the Fermi level tied to the valence band's top unless they name the conduction band. Where a strain splits either edge, dipoles and slopes take its mean, while the series takes the highest valence state and the lowest conduction one. Under biaxial strain the crystal is a film on the named plane with a free face, and under uniaxial stress a bar along the named direction with free sides, both by linear elasticity. Slopes are for the printed orientation under each equivalent plane or direction. The series takes at each sign the one that lowers the energy most, as if the defect could turn. Each charge is oriented and turned by itself, so the difference of two charges' printed slopes needn't be a level's. The values hold only for the printed form and its copies under the host's symmetry. Any form on an unlike site or along an unlike bond (basal instead of along c, or the reverse) wasn't strained, though it can lie close in energy and have slopes of the other sign.", "notes": ["At the charge -1: In the search this pair lay above its separated parts at every Fermi level, so it isn't bound, and would last only while they can't move."], "host_crystal": {"space_group": "P6_3mc", "a_b_c_Å": {"HSE06": [3.185, 3.185, 5.178], "DD-r²SCAN": [3.171, 3.171, 5.157], "r²SCAN": [3.184, 3.184, 5.184]}, "volume_per_atom_Å3": {"HSE06": 11.37, "DD-r²SCAN": 11.23, "r²SCAN": 11.38}, "bulk_modulus_GPa": {"HSE06": 199, "DD-r²SCAN": 209, "r²SCAN": 196}, "elastic_constants_in_HSE06_GPa": {"C11": 368, "C12": 134, "C13": 96, "C33": 402, "C44": 101, "C66": 117}, "band_gap_eV": {"HSE06": 3.22, "DD-r²SCAN": 3.81, "r²SCAN": 2.37}, "gap_under_pressure_meV_per_GPa": {"HSE06": 38.6, "DD-r²SCAN": 37.6, "r²SCAN": 35.7, "G₀W₀": 46.2}, "dipole_to_add_per_unit_charge_for_the_conduction_band_in_HSE06_eV": [5.9, 5.9, 11.2, 0.0, 0.0, 0.0]}, "states": [{"charge": 0, "net_spin_μB": 1, "structure_in_HSE06": {"point_group_within_0.04_Å": "m", "in_words": "One B has 4 N at 1.60 to 1.66 Å, and lies on a site of Ga, which in the perfect crystal has 4 neighbours at a mean 1.95 Å. One Be has 3 N at 1.69 to 1.71 Å, and lies 0.47 Å from a site of Ga, which in the perfect crystal has 4 neighbours at a mean 1.95 Å. The host's other largest moves are N by 0.50 Å. The largest moments, in μB, are 0.71 on N.", "nearest_atoms_Å": ["B -0.83 0.48 1.56", "Be 0.83 -0.48 -1.56", "N 0.53 -0.31 1.24", "N -2.14 -0.33 0.97", "N -0.79 2.01 0.97", "N -0.80 0.46 3.22", "N -0.63 0.36 -1.74", "N 2.30 0.38 -1.72", "N 0.82 -2.18 -1.72"]}, "Bader_charges_and_volumes_in_HSE06": "B +2.19 e and 2.0 Å³; Be +1.72 e and 1.8 Å³; the perfect host's Ga +1.69 e and 9.1 Å³; the perfect host's N -1.69 e and 13.7 Å³", "elastic_dipole_eV": {"HSE06": [-22.5, -22.8, -14.7, 1.0, -1.8, -0.3], "DD-r²SCAN": [-22.6, -22.9, -15.0, 1.1, -1.8, -0.3], "r²SCAN": [-21.9, -22.1, -14.9, 1.0, -1.6, -0.2]}, "relaxation_volume_Å3": {"HSE06": -16.1, "DD-r²SCAN": -15.5, "r²SCAN": -16.0}, "slopes_of_the_formation_energy": {"meV_per_%_of_biaxial_strain": {"(0 0 1)": {"HSE06": 382, "DD-r²SCAN": 382, "r²SCAN": 370}}, "meV_per_%_of_strain_under_uniaxial_stress": {"[1 0 0], [0 1 0]": {"HSE06": 128, "DD-r²SCAN": 126, "r²SCAN": 123}, "[1 1 0]": {"HSE06": 134, "DD-r²SCAN": 133, "r²SCAN": 128}}}}, {"charge": -1, "net_spin_μB": 0, "structure_in_HSE06": {"point_group_within_0.1_Å": "m", "in_words": "One B has 4 N at 1.62 to 1.71 Å, and lies on a site of Ga, which in the perfect crystal has 4 neighbours at a mean 1.95 Å. One Be has 3 N at 1.76 to 1.84 Å and 1 N at 1.99 Å, and lies on a site of Ga, which in the perfect crystal has 4 neighbours at a mean 1.95 Å.", "nearest_atoms_Å": ["B -0.75 0.43 1.28", "Be 0.75 -0.43 -1.28", "N 0.56 -0.32 0.70", "N -2.14 -0.34 0.76", "N -0.78 2.02 0.76", "N -0.77 0.45 2.99", "N -0.67 0.39 -1.91", "N 2.29 0.39 -1.85", "N 0.80 -2.18 -1.85"]}, "Bader_charges_and_volumes_in_HSE06": "B +2.17 e and 2.1 Å³; Be +1.72 e and 1.8 Å³", "elastic_dipole_eV": {"HSE06": [-26.6, -26.1, -21.6, 0.1, -0.2, 0.5], "DD-r²SCAN": [-26.9, -26.4, -21.7, 0.1, -0.2, 0.5], "r²SCAN": [-26.2, -25.6, -21.1, 0.1, -0.1, 0.4]}, "relaxation_volume_Å3": {"HSE06": -20.0, "DD-r²SCAN": -19.2, "r²SCAN": -19.8}, "relaxation_volume_with_the_Fermi_level_at_the_conduction_band_Å3": {"HSE06": -26.1, "DD-r²SCAN": -25.2, "r²SCAN": -25.5}, "slopes_of_the_formation_energy": {"meV_per_%_of_biaxial_strain": {"(0 0 1)": {"HSE06": 424, "DD-r²SCAN": 427, "r²SCAN": 419}}, "meV_per_%_of_strain_under_uniaxial_stress": {"[1 0 0], [0 1 0]": {"HSE06": 147, "DD-r²SCAN": 147, "r²SCAN": 145}, "[1 1 0]": {"HSE06": 137, "DD-r²SCAN": 137, "r²SCAN": 135}}}}], "levels": [{"transition": "(0/-1)", "above_the_valence_band_eV": {"HSE06": 0.93, "DD-r²SCAN": 1.18, "r²SCAN": 0.4}, "growth_of_its_distance_from_the_valence_band_meV_per_GPa": {"HSE06": -24, "DD-r²SCAN": -23, "r²SCAN": -24}, "growth_of_its_distance_from_the_conduction_band_meV_per_GPa": {"HSE06": 63, "DD-r²SCAN": 61, "r²SCAN": 59}}], "agreement_of_the_methods": "Each of the defect's volumes and slopes has 3 methods. Of the 11 that aren't close to zero, they agree on every sign, and their range is a median 4% of the largest size. They agree on the order of the charges' volumes.", "series_in_HSE06": {"hydrostatic_pressure": {"volume_change_%": [-1.5, 0.0, 1.5], "pressure_GPa": [3.09, 0.0, -2.88], "band_gap_eV": [3.341, 3.225, 3.11], "charge_0": {"change_in_formation_energy_meV": [-309, 0, 291], "mean_distance_from_B_to_its_4_nearest_N_Å": [1.63, 1.638, 1.646], "mean_distance_from_Be_to_its_3_nearest_N_Å": [1.693, 1.703, 1.714]}, "charge_-1": {"change_in_formation_energy_meV": [-382, 0, 362], "mean_distance_from_B_to_its_4_nearest_N_Å": [1.658, 1.667, 1.676], "mean_distance_from_Be_to_its_3_nearest_N_Å": [1.799, 1.81, 1.819]}, "(0/-1)_above_the_valence_band_eV": [0.856, 0.929, 1.001]}, "biaxial_strain_on_(0 0 1)": {"strain_%": [-2.0, -1.0, 0.0, 1.0, 2.0], "stress_GPa": [-9.77, -4.71, 0.0, 4.37, 8.4], "volume_change_per_unit_strain": 1.52, "band_gap_eV": [3.321, 3.282, 3.225, 3.094, 2.944], "rise_of_the_valence_top_beyond_its_mean_slope_meV": [15, 4, 0, 62, 137], "charge_0": {"change_in_formation_energy_meV": [-802, -392, 0, 372, 724], "mean_distance_from_B_to_its_4_nearest_N_Å": [1.621, 1.629, 1.638, 1.647, 1.655], "mean_distance_from_Be_to_its_3_nearest_N_Å": [1.671, 1.687, 1.703, 1.72, 1.737]}, "charge_-1": {"change_in_formation_energy_meV": [-912, -440, 0, 349, 657], "mean_distance_from_B_to_its_4_nearest_N_Å": [1.651, 1.659, 1.667, 1.676, 1.685], "mean_distance_from_Be_to_its_3_nearest_N_Å": [1.763, 1.786, 1.81, 1.835, 1.863]}, "(0/-1)_above_the_valence_band_eV": [0.819, 0.881, 0.929, 0.906, 0.863]}, "uniaxial_stress_along_[1 0 0]_unless_another_is_named": {"strain_%": [-1.0, 0.0, 1.0], "stress_GPa": [-3.15, 0.0, 3.02], "volume_change_per_unit_strain": 0.52, "band_gap_eV": [3.206, 3.225, 3.166], "rise_of_the_valence_top_beyond_its_mean_slope_meV": [39, 0, 36], "charge_0": {"direction": ["[1 1 0]", null, "[1 0 0]"], "change_in_formation_energy_meV": [-135, 0, 126], "mean_distance_from_B_to_its_4_nearest_N_Å": [1.635, 1.638, 1.641], "mean_distance_from_Be_to_its_3_nearest_N_Å": [1.698, 1.703, 1.709]}, "charge_-1": {"direction": ["[1 0 0]", null, "[1 1 0]"], "change_in_formation_energy_meV": [-188, 0, 100], "mean_distance_from_B_to_its_4_nearest_N_Å": [1.665, 1.667, 1.671], "mean_distance_from_Be_to_its_3_nearest_N_Å": [1.802, 1.81, 1.819]}, "(0/-1)_above_the_valence_band_eV": [0.877, 0.929, 0.903]}}, "run_times": ["HSE06 relaxation and search for lower states of the perfect supercell, in the DFT code (300 atoms): 44 s on one H100.", "HSE06 relaxation and search for lower states, in the DFT code, 2 runs (300 atoms): 50 to 60 s each on one H100.", "HSE06 relaxations and searches for lower states under strain of the perfect supercell, in the DFT code, 4 runs (300 atoms): 83 to 145 s each on one H200.", "HSE06 relaxations and searches for lower states under strain, in the DFT code, 2 runs (300 atoms): 322 to 382 s each on one H100.", "DD-r²SCAN relaxation and search for lower states of the perfect supercell, in the DFT code (300 atoms): 58 s on one H200.", "DD-r²SCAN relaxation and search for lower states, in the DFT code, 2 runs (300 atoms): 62 to 68 s each on one H100.", "r²SCAN relaxation and search for lower states of the perfect supercell, in the DFT code (300 atoms): 103 s on 32 vCPUs (AMD EPYC).", "r²SCAN relaxation and search for lower states, in the DFT code, 2 runs (300 atoms): 174 to 244 s each on 32 vCPUs (AMD EPYC 9755)."]}